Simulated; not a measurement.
{"series": "Thermal ALD from Rh(hfac)(CO)2 and H2", "what_changes": "the film or its face", "about": "These values are gathered from the members' own records, and the series may have further members that aren't given here. A pair of members is compared in the methods that have both. The methods disagree on it if two put it in opposite orders, each by more than any stated margin, and it's otherwise too close to tell if one is within that margin. Signs are counted likewise. A percentage is null where the mean size is within the margin. Agreement between methods doesn't show that they're right.", "quantities": [{"quantity": "the lowest temperature at which the film grows, limited or not, in K", "methods_and_checks": ["Our own mean-field simulations of thermal ALD on one face of the film, every 25 °C from 50 to 650 °C, with rate constants from plane-wave DFT: rev-vdW-DF2's structures and vibrations, and each functional's single points. Doses are 10 Pa of the precursor for 2 s and 100 Pa of each co-reactant for 10 s. optB88-vdW is close kin to rev-vdW-DF2, and RPBE has no dispersion, which can give a molecule a false barrier to landing. The model has only the film's own surface and buries free carbon only where a quantity says so, so it can miss the decomposition that ends a real window. It assumes that by-products never return, so that an uphill cycle can run, that a dose of Si or B limits itself, and that just one layer of a compound film can react in a cycle, and mixes freely. It also assumes that H and a co-reactant's own species don't crowd the precursor's, though in DFT's layers they do. Many windows rest on that, so a note gives rev-vdW-DF2's value with shared crowding where it differs. Each cycle has its own list of steps, whose choice can change a carbon-bearing precursor's growth hundreds of times, and decide whether there is any. A full layer can jam, since a step's products need their whole size in it, which can give a false lack of growth. Growth can be very sensitive to those sizes: making one residue 7% smaller cut one cycle's a hundredfold, and giving fragments that differ only in H their own sizes, in place of one, moved some onsets by over 200 K, in several functionals alike. Growth counts as the film's where it's near its composition, the precursor doesn't go on depositing with its residues, and no one foreign solid stays favoured, with over one atom a nm² of its foreign elements on the face, through all the doses (in unlimited growth, the precursor's) of the last cycle, or of most of the last ones where they swing. One usually is after some dose, so a real film may be impure. Growth doesn't count as self-limited where a longer dose of the precursor, or of a co-reactant with Al or Zn, was found to raise the deposit steeply, to several layers. All four functionals put every checked deposition from a halide, a carbonyl or RuO4 too far uphill, by about half of its enthalpy's mean size, so a lack of growth, or etching, may be false even where they agree. This model missed our pass mark against published processes (70% of each outcome right, and temperatures within 50 K, better than guessing their median and 75% in order). So did an earlier version, whose cases guided its changes. It ran at its own doses, on flat faces, and is fitted to no case, but wasn't built blind to any. Growth counted, self-limited or not, at any temperature that the paper tried, unless one foreign solid stayed favoured. The figures are rev-vdW-DF2's. Its new cases are too few for a pass. Of 6 processes that grew the metal, it grew it in 3, but all of those are just old cases with one more dose. In 6 that grew an oxide or a nitride, it grew no metal, but nothing else either. For 7 precursors, its temperatures of decomposition were a mean 219 K from the published ones (42% of the absolute temperature; +162 K with its sign), or 120 K (23%; +40 K) if their carbon can become graphite, against 85 K for guessing their median. Many of the published ones are only upper bounds, and one is disputed. On the old cases, which are no test of the changes, it grew the metal in 19 of the 24 that did (RPBE in 4, and rev-vdW-DF2 in 2 if every adsorbate crowds every other), and wrongly in 3 of the 11 that didn't. It was off by 78 K (16%; +58 K) in 18 lowest reported temperatures of growth, against 47 K for guessing, and by 267 K (50%; +255 K) in 8 of decomposition, or 126 K (24%; +37 K) with graphite, against 86 K. Temperatures outside 50 to 650 °C count as those ends, and without graphite 9 of the 15 precursors didn't decompose below 650 °C. Most of the processes that grew the metal burn the ligands of Ru, Rh or Ir, and none confirms the model's growth from a chloride, or of a silicide or an aluminide. The model also missed our pass mark on published processes for Co, Cu, Ni, Pt, W and four nitrides, with no silicide or aluminide among them. They were listed beforehand, but the model was then changed after runs on closely related cycles, and a few weren't calculated. In rev-vdW-DF2 it grew the metal in 13 of 15 that did (7 if every adsorbate crowds every other, and 4 in RPBE), though two of those were only a Cu precursor's own decomposition. The count stayed at 13 until more of nitrogen's steps were added, which made it 14, but that came after these results had been seen, so the gain is no test. It grew the metal in just 2 of 12 more that had been set aside as poorer tests. It grew a conducting nitride in 2 of 10 that did, and only from 450 °C. Of 28 that gave an oxide, another nitride or nothing, it wrongly grew the conductor in 11 (4 with that crowding), and nothing in 14. With O₂ or O₃ as the only co-reactant, all 12 processes of Co, Cu, Ni and W really gave oxides, but it gave the metal in 7. It was off by a mean 122 K (23% of the absolute temperature; +89 K with its sign) in 11 lowest reported temperatures of growth, most of all on the nitrides, against 79 K for guessing their median. In 11 temperatures of decomposition, many only bounds and none on Cu or Ni, it was off by 264 K (51%; +264 K), or 135 K (26%; +84 K) with graphite, against 66 K. Those figures count as 650 °C the 2 that didn't grow below that, and the 7 that didn't decompose (1 with graphite)."], "members": [{"member": "Rh(100)", "note": "None up to 923 K in optB88-vdW and RPBE. With shared crowding, none. The cycles already deposit from 398 K in optB88-vdW (solid C), and only the favouring of that solid keeps this from counting. How much of it would form wasn't calculated. At 300 °C rev-vdW-DF2 favours solid C after Rh(hfac)(CO)2, by 0.61 eV an atom. The model keeps such atoms on top, for another dose to remove, so a real film may be less pure, or that solid. The precursor's carbon has no sink in the model's main runs, so any that stays shuts the face, and limits the growth by assumption. A lack of deposition by the precursor alone, or a window's upper end, is therefore no sign that it's stable. In the other limit, if its carbon can also become graphite with no barrier, which may be too easy, the precursor alone still stops up to 650 °C in rev-vdW-DF2. Other residues, or fragments that don't reach bare C, can still shut the face, so that is no sign of stability either.", "rev-vdW-DF2": 473.0, "r²SCAN+rVV10": 448.0}, {"member": "Rh(111)", "note": "The cycles already deposit from 398 K in rev-vdW-DF2 (solid C) and 398 K in optB88-vdW (solid C), and only the favouring of that solid keeps this from counting. How much of it would form wasn't calculated. At 300 °C rev-vdW-DF2 favours solid C after Rh(hfac)(CO)2, by 0.74 eV an atom. The model keeps such atoms on top, for another dose to remove, so a real film may be less pure, or that solid. The precursor's carbon has no sink in the model's main runs, so any that stays shuts the face, and limits the growth by assumption. A lack of deposition by the precursor alone, or a window's upper end, is therefore no sign that it's stable. In the other limit, if its carbon can also become graphite with no barrier, which may be too easy, the precursor alone still stops up to 650 °C in rev-vdW-DF2. Other residues, or fragments that don't reach bare C, can still shut the face, so that is no sign of stability either. At 300 to 325 °C in RPBE the cycles don't settle, but swing, and their mean is given. Such swings need the model's uniform layer, and may not be real.", "rev-vdW-DF2": 423.0, "r²SCAN+rVV10": 448.0, "optB88-vdW": 423.0, "RPBE": 573.0}, {"member": "Rh(211)", "note": "With shared crowding, 498 K. At 300 °C rev-vdW-DF2 favours solid C after Rh(hfac)(CO)2, by 0.79 eV an atom. The model keeps such atoms on top, for another dose to remove, so a real film may be less pure, or that solid. In the model all sites are alike, and each fragment and top has the best place that was found, so on this face every site can act as the step's edge, and the terraces have no paths of their own. As the precursor lands, a ligand already lets go of much of its hold on the metal, so its binding includes that, and its first barriers aren't those of the whole molecule. Whether a search finds such a form is partly chance, and can make similar precursors' binding differ by over 2 eV. The precursor's carbon has no sink in the model's main runs, so any that stays shuts the face, and limits the growth by assumption. A lack of deposition by the precursor alone, or a window's upper end, is therefore no sign that it's stable. In the other limit, if its carbon can also become graphite with no barrier, which may be too easy, the precursor alone still stops up to 650 °C in rev-vdW-DF2. Other residues, or fragments that don't reach bare C, can still shut the face, so that is no sign of stability either. At 175 °C in rev-vdW-DF2; 200 °C in r²SCAN+rVV10; 100 °C in RPBE the cycles don't settle, but swing, and their mean is given. Such swings need the model's uniform layer, and may not be real.", "rev-vdW-DF2": 448.0, "r²SCAN+rVV10": 473.0, "optB88-vdW": 448.0, "RPBE": 398.0}], "agreement": {"margin": 25.0, "all methods but RPBE": {"on_each_member's_sign": {"agree": 3, "disagree": 0}, "on_each_pair's_order": {"agree": 0, "disagree": 0, "too_close_to_tell": 3}}, "all methods": {"on_each_member's_sign": {"agree": 3, "disagree": 0}, "on_each_pair's_order": {"agree": 0, "disagree": 0, "too_close_to_tell": 3}}, "r²SCAN+rVV10 against rev-vdW-DF2": {"on_each_member's_sign": {"agree": 3, "disagree": 0}, "on_each_pair's_order": {"agree": 0, "disagree": 0, "too_close_to_tell": 3}, "mean_difference": 8.33, "mean_absolute_difference_as_percent_of_the_mean_size": 5.6, "mean_absolute_difference_in_changes_between_members_as_percent_of_their_mean_size": 100.0}, "optB88-vdW against rev-vdW-DF2": {"on_each_member's_sign": {"agree": 2, "disagree": 0}, "on_each_pair's_order": {"agree": 0, "disagree": 0, "too_close_to_tell": 1}, "mean_difference": 0.0, "mean_absolute_difference_as_percent_of_the_mean_size": 0.0, "mean_absolute_difference_in_changes_between_members_as_percent_of_their_mean_size": null}, "RPBE against rev-vdW-DF2": {"on_each_member's_sign": {"agree": 2, "disagree": 0}, "on_each_pair's_order": {"agree": 0, "disagree": 0, "too_close_to_tell": 1}, "mean_difference": 50.0, "mean_absolute_difference_as_percent_of_the_mean_size": 23.0, "mean_absolute_difference_in_changes_between_members_as_percent_of_their_mean_size": null}}}, {"quantity": "the lowest temperature at which one dose of the precursor by itself leaves a C atom a nm² in broken ligands, in K", "methods_and_checks": ["Our own mean-field simulations of thermal ALD on one face of the film, every 25 °C from 50 to 650 °C, with rate constants from plane-wave DFT: rev-vdW-DF2's structures and vibrations, and each functional's single points. Doses are 10 Pa of the precursor for 2 s and 100 Pa of each co-reactant for 10 s. optB88-vdW is close kin to rev-vdW-DF2, and RPBE has no dispersion, which can give a molecule a false barrier to landing. The model has only the film's own surface and buries free carbon only where a quantity says so, so it can miss the decomposition that ends a real window. It assumes that by-products never return, so that an uphill cycle can run, that a dose of Si or B limits itself, and that just one layer of a compound film can react in a cycle, and mixes freely. It also assumes that H and a co-reactant's own species don't crowd the precursor's, though in DFT's layers they do. Many windows rest on that, so a note gives rev-vdW-DF2's value with shared crowding where it differs. Each cycle has its own list of steps, whose choice can change a carbon-bearing precursor's growth hundreds of times, and decide whether there is any. A full layer can jam, since a step's products need their whole size in it, which can give a false lack of growth. Growth can be very sensitive to those sizes: making one residue 7% smaller cut one cycle's a hundredfold, and giving fragments that differ only in H their own sizes, in place of one, moved some onsets by over 200 K, in several functionals alike. Growth counts as the film's where it's near its composition, the precursor doesn't go on depositing with its residues, and no one foreign solid stays favoured, with over one atom a nm² of its foreign elements on the face, through all the doses (in unlimited growth, the precursor's) of the last cycle, or of most of the last ones where they swing. One usually is after some dose, so a real film may be impure. Growth doesn't count as self-limited where a longer dose of the precursor, or of a co-reactant with Al or Zn, was found to raise the deposit steeply, to several layers. All four functionals put every checked deposition from a halide, a carbonyl or RuO4 too far uphill, by about half of its enthalpy's mean size, so a lack of growth, or etching, may be false even where they agree. This model missed our pass mark against published processes (70% of each outcome right, and temperatures within 50 K, better than guessing their median and 75% in order). So did an earlier version, whose cases guided its changes. It ran at its own doses, on flat faces, and is fitted to no case, but wasn't built blind to any. Growth counted, self-limited or not, at any temperature that the paper tried, unless one foreign solid stayed favoured. The figures are rev-vdW-DF2's. Its new cases are too few for a pass. Of 6 processes that grew the metal, it grew it in 3, but all of those are just old cases with one more dose. In 6 that grew an oxide or a nitride, it grew no metal, but nothing else either. For 7 precursors, its temperatures of decomposition were a mean 219 K from the published ones (42% of the absolute temperature; +162 K with its sign), or 120 K (23%; +40 K) if their carbon can become graphite, against 85 K for guessing their median. Many of the published ones are only upper bounds, and one is disputed. On the old cases, which are no test of the changes, it grew the metal in 19 of the 24 that did (RPBE in 4, and rev-vdW-DF2 in 2 if every adsorbate crowds every other), and wrongly in 3 of the 11 that didn't. It was off by 78 K (16%; +58 K) in 18 lowest reported temperatures of growth, against 47 K for guessing, and by 267 K (50%; +255 K) in 8 of decomposition, or 126 K (24%; +37 K) with graphite, against 86 K. Temperatures outside 50 to 650 °C count as those ends, and without graphite 9 of the 15 precursors didn't decompose below 650 °C. Most of the processes that grew the metal burn the ligands of Ru, Rh or Ir, and none confirms the model's growth from a chloride, or of a silicide or an aluminide. The model also missed our pass mark on published processes for Co, Cu, Ni, Pt, W and four nitrides, with no silicide or aluminide among them. They were listed beforehand, but the model was then changed after runs on closely related cycles, and a few weren't calculated. In rev-vdW-DF2 it grew the metal in 13 of 15 that did (7 if every adsorbate crowds every other, and 4 in RPBE), though two of those were only a Cu precursor's own decomposition. The count stayed at 13 until more of nitrogen's steps were added, which made it 14, but that came after these results had been seen, so the gain is no test. It grew the metal in just 2 of 12 more that had been set aside as poorer tests. It grew a conducting nitride in 2 of 10 that did, and only from 450 °C. Of 28 that gave an oxide, another nitride or nothing, it wrongly grew the conductor in 11 (4 with that crowding), and nothing in 14. With O₂ or O₃ as the only co-reactant, all 12 processes of Co, Cu, Ni and W really gave oxides, but it gave the metal in 7. It was off by a mean 122 K (23% of the absolute temperature; +89 K with its sign) in 11 lowest reported temperatures of growth, most of all on the nitrides, against 79 K for guessing their median. In 11 temperatures of decomposition, many only bounds and none on Cu or Ni, it was off by 264 K (51%; +264 K), or 135 K (26%; +84 K) with graphite, against 66 K. Those figures count as 650 °C the 2 that didn't grow below that, and the 7 that didn't decompose (1 with graphite)."], "members": [{"member": "Rh(100)", "note": "Perhaps lower in rev-vdW-DF2, r²SCAN+rVV10, optB88-vdW and RPBE. The precursor's carbon has no sink in the model's main runs, so any that stays shuts the face, and limits the growth by assumption. A lack of deposition by the precursor alone, or a window's upper end, is therefore no sign that it's stable. In the other limit, if its carbon can also become graphite with no barrier, which may be too easy, the precursor alone still stops up to 650 °C in rev-vdW-DF2. Other residues, or fragments that don't reach bare C, can still shut the face, so that is no sign of stability either.", "rev-vdW-DF2": 323.0, "r²SCAN+rVV10": 323.0, "optB88-vdW": 323.0, "RPBE": 323.0}, {"member": "Rh(111)", "note": "Perhaps lower in rev-vdW-DF2 and optB88-vdW. The precursor's carbon has no sink in the model's main runs, so any that stays shuts the face, and limits the growth by assumption. A lack of deposition by the precursor alone, or a window's upper end, is therefore no sign that it's stable. In the other limit, if its carbon can also become graphite with no barrier, which may be too easy, the precursor alone still stops up to 650 °C in rev-vdW-DF2. Other residues, or fragments that don't reach bare C, can still shut the face, so that is no sign of stability either.", "rev-vdW-DF2": 323.0, "r²SCAN+rVV10": 348.0, "optB88-vdW": 323.0, "RPBE": 498.0}, {"member": "Rh(211)", "note": "Perhaps lower in rev-vdW-DF2, r²SCAN+rVV10, optB88-vdW and RPBE. In the model all sites are alike, and each fragment and top has the best place that was found, so on this face every site can act as the step's edge, and the terraces have no paths of their own. As the precursor lands, a ligand already lets go of much of its hold on the metal, so its binding includes that, and its first barriers aren't those of the whole molecule. Whether a search finds such a form is partly chance, and can make similar precursors' binding differ by over 2 eV. The precursor's carbon has no sink in the model's main runs, so any that stays shuts the face, and limits the growth by assumption. A lack of deposition by the precursor alone, or a window's upper end, is therefore no sign that it's stable. In the other limit, if its carbon can also become graphite with no barrier, which may be too easy, the precursor alone still stops up to 650 °C in rev-vdW-DF2. Other residues, or fragments that don't reach bare C, can still shut the face, so that is no sign of stability either.", "rev-vdW-DF2": 323.0, "r²SCAN+rVV10": 323.0, "optB88-vdW": 323.0, "RPBE": 323.0}], "agreement": {"margin": 25.0, "all methods but RPBE": {"on_each_member's_sign": {"agree": 3, "disagree": 0}, "on_each_pair's_order": {"agree": 0, "disagree": 0, "too_close_to_tell": 3}}, "all methods": {"on_each_member's_sign": {"agree": 3, "disagree": 0}, "on_each_pair's_order": {"agree": 0, "disagree": 0, "too_close_to_tell": 3}}, "r²SCAN+rVV10 against rev-vdW-DF2": {"on_each_member's_sign": {"agree": 3, "disagree": 0}, "on_each_pair's_order": {"agree": 0, "disagree": 0, "too_close_to_tell": 3}, "mean_difference": 8.33, "mean_absolute_difference_as_percent_of_the_mean_size": 2.6, "mean_absolute_difference_in_changes_between_members_as_percent_of_their_mean_size": null}, "optB88-vdW against rev-vdW-DF2": {"on_each_member's_sign": {"agree": 3, "disagree": 0}, "on_each_pair's_order": {"agree": 0, "disagree": 0, "too_close_to_tell": 3}, "mean_difference": 0.0, "mean_absolute_difference_as_percent_of_the_mean_size": 0.0, "mean_absolute_difference_in_changes_between_members_as_percent_of_their_mean_size": null}, "RPBE against rev-vdW-DF2": {"on_each_member's_sign": {"agree": 3, "disagree": 0}, "on_each_pair's_order": {"agree": 0, "disagree": 0, "too_close_to_tell": 3}, "mean_difference": 58.3, "mean_absolute_difference_as_percent_of_the_mean_size": 18.1, "mean_absolute_difference_in_changes_between_members_as_percent_of_their_mean_size": null}}}, {"quantity": "the width of the film's window of self-limited growth up to 400 °C, in K (25 for each temperature in it)", "methods_and_checks": ["Our own mean-field simulations of thermal ALD on one face of the film, every 25 °C from 50 to 650 °C, with rate constants from plane-wave DFT: rev-vdW-DF2's structures and vibrations, and each functional's single points. Doses are 10 Pa of the precursor for 2 s and 100 Pa of each co-reactant for 10 s. optB88-vdW is close kin to rev-vdW-DF2, and RPBE has no dispersion, which can give a molecule a false barrier to landing. The model has only the film's own surface and buries free carbon only where a quantity says so, so it can miss the decomposition that ends a real window. It assumes that by-products never return, so that an uphill cycle can run, that a dose of Si or B limits itself, and that just one layer of a compound film can react in a cycle, and mixes freely. It also assumes that H and a co-reactant's own species don't crowd the precursor's, though in DFT's layers they do. Many windows rest on that, so a note gives rev-vdW-DF2's value with shared crowding where it differs. Each cycle has its own list of steps, whose choice can change a carbon-bearing precursor's growth hundreds of times, and decide whether there is any. A full layer can jam, since a step's products need their whole size in it, which can give a false lack of growth. Growth can be very sensitive to those sizes: making one residue 7% smaller cut one cycle's a hundredfold, and giving fragments that differ only in H their own sizes, in place of one, moved some onsets by over 200 K, in several functionals alike. Growth counts as the film's where it's near its composition, the precursor doesn't go on depositing with its residues, and no one foreign solid stays favoured, with over one atom a nm² of its foreign elements on the face, through all the doses (in unlimited growth, the precursor's) of the last cycle, or of most of the last ones where they swing. One usually is after some dose, so a real film may be impure. Growth doesn't count as self-limited where a longer dose of the precursor, or of a co-reactant with Al or Zn, was found to raise the deposit steeply, to several layers. All four functionals put every checked deposition from a halide, a carbonyl or RuO4 too far uphill, by about half of its enthalpy's mean size, so a lack of growth, or etching, may be false even where they agree. This model missed our pass mark against published processes (70% of each outcome right, and temperatures within 50 K, better than guessing their median and 75% in order). So did an earlier version, whose cases guided its changes. It ran at its own doses, on flat faces, and is fitted to no case, but wasn't built blind to any. Growth counted, self-limited or not, at any temperature that the paper tried, unless one foreign solid stayed favoured. The figures are rev-vdW-DF2's. Its new cases are too few for a pass. Of 6 processes that grew the metal, it grew it in 3, but all of those are just old cases with one more dose. In 6 that grew an oxide or a nitride, it grew no metal, but nothing else either. For 7 precursors, its temperatures of decomposition were a mean 219 K from the published ones (42% of the absolute temperature; +162 K with its sign), or 120 K (23%; +40 K) if their carbon can become graphite, against 85 K for guessing their median. Many of the published ones are only upper bounds, and one is disputed. On the old cases, which are no test of the changes, it grew the metal in 19 of the 24 that did (RPBE in 4, and rev-vdW-DF2 in 2 if every adsorbate crowds every other), and wrongly in 3 of the 11 that didn't. It was off by 78 K (16%; +58 K) in 18 lowest reported temperatures of growth, against 47 K for guessing, and by 267 K (50%; +255 K) in 8 of decomposition, or 126 K (24%; +37 K) with graphite, against 86 K. Temperatures outside 50 to 650 °C count as those ends, and without graphite 9 of the 15 precursors didn't decompose below 650 °C. Most of the processes that grew the metal burn the ligands of Ru, Rh or Ir, and none confirms the model's growth from a chloride, or of a silicide or an aluminide. The model also missed our pass mark on published processes for Co, Cu, Ni, Pt, W and four nitrides, with no silicide or aluminide among them. They were listed beforehand, but the model was then changed after runs on closely related cycles, and a few weren't calculated. In rev-vdW-DF2 it grew the metal in 13 of 15 that did (7 if every adsorbate crowds every other, and 4 in RPBE), though two of those were only a Cu precursor's own decomposition. The count stayed at 13 until more of nitrogen's steps were added, which made it 14, but that came after these results had been seen, so the gain is no test. It grew the metal in just 2 of 12 more that had been set aside as poorer tests. It grew a conducting nitride in 2 of 10 that did, and only from 450 °C. Of 28 that gave an oxide, another nitride or nothing, it wrongly grew the conductor in 11 (4 with that crowding), and nothing in 14. With O₂ or O₃ as the only co-reactant, all 12 processes of Co, Cu, Ni and W really gave oxides, but it gave the metal in 7. It was off by a mean 122 K (23% of the absolute temperature; +89 K with its sign) in 11 lowest reported temperatures of growth, most of all on the nitrides, against 79 K for guessing their median. In 11 temperatures of decomposition, many only bounds and none on Cu or Ni, it was off by 264 K (51%; +264 K), or 135 K (26%; +84 K) with graphite, against 66 K. Those figures count as 650 °C the 2 that didn't grow below that, and the 7 that didn't decompose (1 with graphite)."], "members": [{"member": "Rh(100)", "note": "With shared crowding, 0 K. At 300 °C rev-vdW-DF2 favours solid C after Rh(hfac)(CO)2, by 0.61 eV an atom. The model keeps such atoms on top, for another dose to remove, so a real film may be less pure, or that solid. The precursor's carbon has no sink in the model's main runs, so any that stays shuts the face, and limits the growth by assumption. A lack of deposition by the precursor alone, or a window's upper end, is therefore no sign that it's stable. In the other limit, if its carbon can also become graphite with no barrier, which may be too easy, the precursor alone still stops up to 650 °C in rev-vdW-DF2. Other residues, or fragments that don't reach bare C, can still shut the face, so that is no sign of stability either.", "rev-vdW-DF2": 225.0, "r²SCAN+rVV10": 250.0, "optB88-vdW": 0.0, "RPBE": 0.0}, {"member": "Rh(111)", "note": "With shared crowding, 175 K. At 300 °C rev-vdW-DF2 favours solid C after Rh(hfac)(CO)2, by 0.74 eV an atom. The model keeps such atoms on top, for another dose to remove, so a real film may be less pure, or that solid. The precursor's carbon has no sink in the model's main runs, so any that stays shuts the face, and limits the growth by assumption. A lack of deposition by the precursor alone, or a window's upper end, is therefore no sign that it's stable. In the other limit, if its carbon can also become graphite with no barrier, which may be too easy, the precursor alone still stops up to 650 °C in rev-vdW-DF2. Other residues, or fragments that don't reach bare C, can still shut the face, so that is no sign of stability either. At 300 to 325 °C in RPBE the cycles don't settle, but swing, and their mean is given. Such swings need the model's uniform layer, and may not be real.", "rev-vdW-DF2": 250.0, "r²SCAN+rVV10": 250.0, "optB88-vdW": 275.0, "RPBE": 125.0}, {"member": "Rh(211)", "note": "With shared crowding, 200 K. At 300 °C rev-vdW-DF2 favours solid C after Rh(hfac)(CO)2, by 0.79 eV an atom. The model keeps such atoms on top, for another dose to remove, so a real film may be less pure, or that solid. In the model all sites are alike, and each fragment and top has the best place that was found, so on this face every site can act as the step's edge, and the terraces have no paths of their own. As the precursor lands, a ligand already lets go of much of its hold on the metal, so its binding includes that, and its first barriers aren't those of the whole molecule. Whether a search finds such a form is partly chance, and can make similar precursors' binding differ by over 2 eV. The precursor's carbon has no sink in the model's main runs, so any that stays shuts the face, and limits the growth by assumption. A lack of deposition by the precursor alone, or a window's upper end, is therefore no sign that it's stable. In the other limit, if its carbon can also become graphite with no barrier, which may be too easy, the precursor alone still stops up to 650 °C in rev-vdW-DF2. Other residues, or fragments that don't reach bare C, can still shut the face, so that is no sign of stability either. At 175 °C in rev-vdW-DF2; 200 °C in r²SCAN+rVV10; 100 °C in RPBE the cycles don't settle, but swing, and their mean is given. Such swings need the model's uniform layer, and may not be real.", "rev-vdW-DF2": 250.0, "r²SCAN+rVV10": 200.0, "optB88-vdW": 250.0, "RPBE": 300.0}], "agreement": {"margin": 25.0, "all methods but RPBE": {"on_each_member's_sign": {"agree": 2, "disagree": 0, "too_close_to_tell": 1}, "on_each_pair's_order": {"agree": 0, "disagree": 1, "too_close_to_tell": 2}}, "all methods": {"on_each_member's_sign": {"agree": 2, "disagree": 0, "too_close_to_tell": 1}, "on_each_pair's_order": {"agree": 0, "disagree": 2, "too_close_to_tell": 1}}, "r²SCAN+rVV10 against rev-vdW-DF2": {"on_each_member's_sign": {"agree": 3, "disagree": 0}, "on_each_pair's_order": {"agree": 0, "disagree": 0, "too_close_to_tell": 3}, "mean_difference": -8.33, "mean_absolute_difference_as_percent_of_the_mean_size": 10.3, "mean_absolute_difference_in_changes_between_members_as_percent_of_their_mean_size": null}, "optB88-vdW against rev-vdW-DF2": {"on_each_member's_sign": {"agree": 2, "disagree": 0, "too_close_to_tell": 1}, "on_each_pair's_order": {"agree": 0, "disagree": 0, "too_close_to_tell": 3}, "mean_difference": -66.7, "mean_absolute_difference_as_percent_of_the_mean_size": 34.5, "mean_absolute_difference_in_changes_between_members_as_percent_of_their_mean_size": null}, "RPBE against rev-vdW-DF2": {"on_each_member's_sign": {"agree": 2, "disagree": 0, "too_close_to_tell": 1}, "on_each_pair's_order": {"agree": 0, "disagree": 0, "too_close_to_tell": 3}, "mean_difference": -100.0, "mean_absolute_difference_as_percent_of_the_mean_size": 55.2, "mean_absolute_difference_in_changes_between_members_as_percent_of_their_mean_size": null}}}]}